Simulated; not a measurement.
{"property": "ideal tensile strength", "host": "NiSi", "host_structure": "MnP-type", "load": "tension along [0 1 1]", "series": ["Ideal strengths of MnP-type NiSi", "The ideal strength of MnP-type crystals in tension along [0 1 1]"], "definition": "The crystal is stretched along [0 1 1], which is z, with its atoms and the other five stresses relaxed. The x axis is along [1 0 0]. The ideal strength is the first peak of the true stress against the engineering strain, along a path that keeps the cell's periodicity and the symmetry that the load leaves. It is an upper bound for a crystal with no defects, and real ones usually fail far below it.", "method": "r²SCAN, PBEsol and RPBE each relaxed the crystal and followed its own path, in VASP 6.6.1 (a patched build), in a cell of 8 atoms with 1,000 k-points and Methfessel–Paxton smearing of 0.2 eV. All values are from plane waves to 600 eV and the PAW datasets Ni_sv_GW and Si. Stresses were corrected for the basis's Pulay stress. An optimiser of ours relaxed whatever the load's symmetry leaves free, until what was left should change the stress by about 1% or 0.02 GPa, though a point, even the peak, can be some 6% high where the crystal is about to give way. The highest point was then nudged, within that symmetry, and relaxed again more tightly. A fall of under 2% or 0.12 GPa isn't counted as a peak. The peak is the highest calculated point, so its strain can be off by half a step, and its stress can be about 2% low. The runs had no spin, and at the highest stress a start from parallel moments found no lower state. r²SCAN's path was tested near its highest stress, and further back if it was unstable there. The test took the phonons by finite displacements (Phonopy), at the 2 wavevectors of a supercell of 16 atoms with 192 k-points, and long waves in every direction from the elastic constants under that stress. It misses instabilities at other wavevectors, and any that has healed by that strain. Wavevectors are in the conventional cell's reciprocal vectors. There is no spin–orbit coupling, zero-point motion or temperature.", "known_errors": "On the cases calculated so far, the main method missed its check against published measurements, most of them taken from abstracts or at second hand: the limit in tension should be at least the strength of the best whiskers, nanowires and sheets, and was 2.4 times that at the median of 31 axes. But it was over 10% below in 5, mostly fcc metals along [1 1 0], whose measurements are themselves doubtful. Over all, the order was right in 84% of the pairs whose measurements differ by over 30%. In a sample of cases, a finer k-mesh with less smearing moved most peaks by under 1%, but several metals' by up to 7%. Where a curve pauses, the mesh can also decide whether that pause counts as the first peak, and so change the value severalfold. Single points in a second code, our DFT code, on the same structures gave most peak stresses within 2%, and all over 1 GPa within 6%. A metal's first slope is less certain than its peak. ", "doubts": ["Some of these results are doubtful; see the notes after them."], "peak_stress_GPa": {"r2SCAN": 17.3, "PBEsol": 9.91, "RPBE": 8.55}, "strain_at_the_peak_percent": {"r2SCAN": 19.4, "PBEsol": 8.2, "RPBE": 7.5}, "how_the_path_ends": {"r2SCAN": "The stress falls steeply or the crystal gives way between the peak and a strain of 19.7%.", "PBEsol and RPBE": "The stress passes through a smooth peak."}, "earlier_instability": "In r²SCAN no tested phonon or long wave is clearly unstable at a strain of 18.8%, where the stress is 97% of its highest.", "peak_stress_over_modulus_under_this_load_r2SCAN": 0.069, "unstrained_crystal": {"space_group": "Pnma (62)", "conventional_cell_to_which_the_indices_refer": {"r2SCAN": {"a_ang": 5.11, "b_ang": 3.347, "c_ang": 5.561}, "PBEsol": {"a_ang": 5.105, "b_ang": 3.361, "c_ang": 5.513}, "RPBE": {"a_ang": 5.215, "b_ang": 3.373, "c_ang": 5.667}}, "structure_r2SCAN": {"cell_ang": [[5.11, 0.0, 0.0], [0.0, 2.868, 1.726], [0.0, -2.868, 4.764]], "atoms_ang": ["Ni 0.040 0.176 1.331", "Ni 2.515 0.176 4.576", "Ni 5.069 -0.176 5.160", "Ni 2.595 -0.176 1.914", "Si 0.913 -0.957 3.212", "Si 1.642 1.911 1.693", "Si 4.197 0.957 3.278", "Si 3.468 -1.911 4.797"]}}, "path_r2SCAN": {"columns": ["strain_percent", "stress_GPa", "energy_meV_per_atom", "volume_change_percent", "strain_along_x_percent", "strain_along_y_percent", "the_Ni–Ni_bond_that_stretches_most_ang"], "rows": ["0.0 | 0.03 | 0.0 | 0.0 | 0.0 | 0.0 | 2.686", "1.0 | 2.38 | 0.9 | 0.6 | -0.1 | -0.3 | 2.722", "2.5 | 5.59 | 5.3 | 1.4 | -0.3 | -0.8 | 2.777", "5.0 | 9.01 | 19.0 | 2.5 | -0.8 | -1.6 | 2.89", "6.2 | 9.81 | 27.5 | 2.9 | -1.4 | -1.7 | 2.956", "7.5 | 9.84 | 36.3 | 3.3 | -2.0 | -1.9 | 3.035", "8.8 | 9.74 | 45.0 | 3.6 | -2.3 | -2.4 | 3.116", "9.4 | 9.67 | 49.4 | 3.8 | -2.5 | -2.7 | 3.158", "10.0 | 9.74 | 53.5 | 4.0 | -2.7 | -2.9 | 3.196", "11.2 | 10.1 | 62.2 | 4.3 | -3.1 | -3.3 | 3.27", "11.9 | 10.4 | 66.6 | 4.4 | -3.3 | -3.4 | 3.304", "12.5 | 11.0 | 71.2 | 4.6 | -3.5 | -3.6 | 3.334", "15.0 | 12.7 | 91.2 | 5.4 | -4.9 | -3.5 | 3.473", "17.5 | 15.3 | 114.5 | 6.3 | -6.1 | -3.6 | 3.59", "18.8 | 16.7 | 127.9 | 6.7 | -6.6 | -3.8 | 3.649", "19.4 | 17.3 | 135.1 | 6.8 | -6.9 | -3.9 | 3.68", "19.7 | 16.5 | 138.6 | 6.6 | -7.4 | -3.8 | 3.722"]}, "tests_of_stability_r2SCAN": {"columns": ["strain_percent", "lowest_phonon", "stiffness_of_the_softest_long_wave_GPa"], "rows": ["18.8 | 2.51 THz at q = (0.5, 0.5, 0.5) | 19.9"]}, "path_PBEsol_strain_percent_and_stress_GPa": "0.0 0.04; 1.0 2.37; 2.5 5.49; 5.0 9.05; 6.2 9.7; 7.5 9.9; 8.2 9.91; 8.8 9.88; 9.4 9.79; 10.0 9.53", "path_RPBE_strain_percent_and_stress_GPa": "0.0 -0.02; 1.0 2.01; 2.5 4.73; 5.0 7.78; 6.2 8.39; 7.5 8.55; 10.0 8.33", "at_the_highest_stress_r2SCAN": {"space_group": "P2_1/c (14)", "stresses_xx_yy_zz_yz_xz_xy_GPa_tension_positive": [-0.01, -0.05, 17.3, 0.02, 0.0, 0.0], "bonds_in_the_cell_with_their_lengths_unstrained_and_here_ang": ["2 Ni–Ni: 2.69 to 3.68", "2 Si–Si: 2.65 to 3.23", "2 Ni–Ni: 2.69 to 2.89", "4 Ni–Si: 2.30 to 2.41", "4 Ni–Si: 2.36 to 2.45", "4 Ni–Si: 2.26 to 2.34", "4 Ni–Si: 2.30 to 2.38", "4 Ni–Si: 2.39 to 2.44", "2 Si–Si: 2.65 to 2.56", "4 Ni–Si: 2.39 to 2.30", "4 Ni–Ni: 2.64 to 2.41"], "structure": {"cell_ang": [[4.758, 0.0, 0.0], [0.0, 2.755, 2.138], [0.0, -2.755, 5.611]], "atoms_ang": ["Ni 0.012 0.152 1.834", "Ni 2.367 0.152 5.708", "Ni 4.747 -0.152 5.915", "Ni 2.391 -0.152 2.040", "Si 1.043 -0.745 3.864", "Si 1.336 2.010 2.127", "Si 3.715 0.745 3.884", "Si 3.423 -2.010 5.621"]}}, "notes_on_the_results": {"doubts": ["In r²SCAN the structure changes abruptly, or the stress dips, just past 7.5% strain and 9.84 GPa, so its highest stress may be another form's.", "The functionals peak at very different strains, so they may not fail in the same way."]}, "run_times": ["r²SCAN relaxation of the crystal, in VASP (8 atoms): 1,353 s on 32 vCPUs (AMD EPYC).", "r²SCAN relaxations along the path, in VASP, 8 runs (8 atoms): 1,310 to 1,932 s each on 32 vCPUs (AMD EPYC, Intel Xeon).", "r²SCAN single point at the peak, and a trial of moments, in VASP (8 atoms): 799 s on 32 vCPUs (AMD EPYC).", "r²SCAN phonons and stiffness of the unstrained crystal, in VASP (32 atoms): 7,366 s on 32 vCPUs (AMD EPYC).", "r²SCAN phonons and stiffness of the strained crystal, in VASP (16 atoms): 6,784 s on 32 vCPUs (AMD EPYC).", "PBEsol relaxation of the crystal, in VASP (8 atoms): 310 s on 32 vCPUs (AMD EPYC).", "PBEsol relaxations along the path, in VASP, 2 runs (8 atoms): 1,228 to 1,231 s each on 32 vCPUs (AMD EPYC).", "RPBE relaxation of the crystal, in VASP (8 atoms): 502 s on 32 vCPUs (AMD EPYC).", "RPBE relaxations along the path, in VASP, 2 runs (8 atoms): 625 to 1,452 s each on 32 vCPUs (AMD EPYC)."]}